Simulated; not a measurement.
{"subject": "Diffusion of N as an interstitial along the (103)[010] symmetric tilt boundary of MoSi2 (C11b)", "series": ["Interstitials diffusing along the (103)[010] symmetric tilt boundary of MoSi2 (C11b), in which the moving element changes", "Diffusion of N as an interstitial along grain boundaries of MoSi2 (C11b), in which the boundary changes"], "method": "Plane-wave PAW r²SCAN, at a cutoff of 510 eV, with no spin–orbit coupling, zero-point energy, tunnelling or entropy. The periodic cell has 180 sites and one defect, 10.1 Å from its images. Its size is fixed, as are the atoms at its second boundary, 12.1 Å away. The perfect crystal's cell has 81 sites, and meshes that are about as dense. The perfect crystal's lowest form was also relaxed in r²SCAN in a cell of 432 sites. That changes its lowest energy by -0.02 eV in r²SCAN, -0.02 eV in PBEsol and -0.03 eV in RPBE, and the segregation energies count from there. The perfect crystal's barriers are still the smaller cell's. A learned potential proposed the defect's forms and the hops between them, some of several atoms at once, within about 4.5 Å of the boundary. An optimiser of ours then relaxed on r²SCAN's forces the forms that might be lowest, and the forms and saddles of the lowest routes, aiming at 0.03 eV/Å, on 4 k-points and with a Gaussian smearing of 0.25 eV. Those runs had no spin. Hops in which atoms pass from site to site in a ring round the cell, or that take an antisite about half its width from the rest of the defect, were left out. Each relaxed hop was traced from end to end, in steps that move no atom by more than about 1 Å, so a short one may have no points but its ends and its top. No frequencies were calculated. Each energy is a single point on 24 k-points, with a search for lower electronic states, extrapolated from a smearing of 0.15 eV. There the program solves a few k-points and interpolates to the rest, and the search's trials take a coarser mesh. The other methods are such single points on r²SCAN's deciding structures, on 24 k-points, scaled to their own volume of MoSi2: PBEsol (480 eV, lengths × 0.9978) and RPBE (480 eV, lengths × 1.0101). Lengths, charges and moments are r²SCAN's. A route is a chain of hops that carries N on without end, at least partly along the named direction, and its migration barrier is its highest point over that defect's lowest form. Each migration barrier counts from the lowest state in its own cell, so where the boundary binds the mover it can have a higher one than the crystal and still carry more.", "known_errors": "In random cases without a gap, a second search, twice as hard and on another potential, changed the easiest direction's value by 0.03 eV on average (2% of the mean value), and by over 0.1 eV in 4 of 32, and the other direction's by 0.02 eV on average (1% of the mean value), and by over 0.1 eV in 3 of 32. In tests, mostly of metals' grain boundaries, a new search in a cell of about twice the area changed the easiest direction's value by 0.15 eV on average (8% of the mean value), and by over 0.1 eV in 7 of 12, and the other direction's by 0.13 eV on average (6% of the mean value), and by over 0.1 eV in 3 of 11. One ordered boundary or interface at 0 K isn't a real one, which is more disordered and has many routes. In MoSi2 and WSi2 a defect's energy can converge slowly with the cell's size. So a weak binding's sign may differ at a lower coverage. ", "lab_check": "Too few measurements could be compared to pass or fail our migration barriers in conducting compounds. The mean error of r²SCAN was 1.56 eV for 3 loosely measured activation energies of guests in films of TiN (205% of their size, with all of ours too high). Such measurements disagree widely, and a film may have open gaps between its grains.", "clean_boundary": {"method": "r²SCAN", "crystal": "C11b", "disorientation_deg": 78.4, "energy_J_m2": 0.788, "excess_volume_A": -0.0, "work_of_separation_J_m2": 4.03, "roomiest_hole_radius_A": 1.75, "roomiest_hole_radius_in_the_bulk_A": 1.73, "repeat_in_coincidence_cells": 1, "found_by": "A search of 3,470 trials on interatomic potentials, ranked by the learned PET-MAD, varied the grains' slide, the boundary's number of atoms and its repeat, at the crystal's composition. r²SCAN relaxed the lowest candidates, and this is the lowest of those that ended soundly, or the simplest that ties with it."}, "in_the_perfect_crystal": [{"defect": "N as an interstitial", "searched": {"PET-MAD": {"starts": 30, "forms": 3, "paths": 164}, "r²SCAN": {"forms": 2, "paths": 9, "further_tops_looked_at": 11}}, "forms": [{"form": "A", "N": {"neighbours_A": {"Si": [1.75, 1.76], "Mo": [2.05, 2.05]}, "next_atom_beyond_those_A": 2.48, "Voronoi_volume_A3": 8.5, "Bader_charge_e": -2.16}, "over_the_lowest_form_eV": {"r²SCAN": 0.0}}, {"form": "B", "N": {"neighbours_A": {"Si": [1.72, 1.72], "Mo": [1.97]}, "next_atom_beyond_those_A": 2.34, "Voronoi_volume_A3": 9.6, "Bader_charge_e": -2.12}, "over_the_lowest_form_eV": {"r²SCAN": 0.49}}], "main_hops": [{"hop": 1, "between_forms": ["B", "B"], "atoms_that_move_A": [["N", 0.82]], "N_at_the_top": {"neighbours_A": {"Si": [1.72, 1.72], "Mo": [2.03, 2.03]}, "next_atom_beyond_those_A": 2.87, "Voronoi_volume_A3": 9.4, "Bader_charge_e": -2.11}, "top_over_its_two_ends_eV": {"r²SCAN": [0.21, 0.21]}, "top_over_the_lowest_form_eV": {"r²SCAN": 0.7}}, {"hop": 2, "between_forms": ["A", "B"], "atoms_that_move_A": [["N", 1.56]], "N_at_the_top": {"neighbours_A": {"Si": [1.73, 1.89], "Mo": [1.97, 1.97]}, "next_atom_beyond_those_A": 2.48, "Voronoi_volume_A3": 9.0, "Bader_charge_e": -2.01}, "top_over_its_two_ends_eV": {"r²SCAN": [0.96, 0.47]}, "top_over_the_lowest_form_eV": {"r²SCAN": 0.96}}], "lowest_route_in_any_direction": {"hops_in_a_repeat": 3, "repeat_A": 3.2, "highest_hop": 2, "migration_barrier_eV": {"r²SCAN": 0.96, "PBEsol": 0.94, "RPBE": 0.87}}}], "at_the_boundary": [{"defect": "N as an interstitial", "searched": {"PET-MAD": {"starts": 98, "forms": 33, "paths": 757}, "r²SCAN": {"forms": 8, "paths": 20, "further_tops_looked_at": 50}}, "forms": [{"form": "A", "N": {"height_A": 0.04, "neighbours_A": {"Si": [1.69, 1.87, 1.87], "Mo": [2.19, 2.23]}, "next_atom_beyond_those_A": 2.96, "Voronoi_volume_A3": 9.0, "Bader_charge_e": -2.31}, "over_the_lowest_form_eV": {"r²SCAN": 0.0}}, {"form": "B", "N": {"height_A": 1.01, "neighbours_A": {"Si": [1.76, 1.82, 1.96], "Mo": [2.08]}, "next_atom_beyond_those_A": 2.24, "Voronoi_volume_A3": 8.4, "Bader_charge_e": -2.3}, "over_the_lowest_form_eV": {"r²SCAN": 0.03}}, {"form": "C", "N": {"height_A": 1.02, "neighbours_A": {"Si": [1.76, 1.82, 1.97], "Mo": [2.08]}, "next_atom_beyond_those_A": 2.24, "Voronoi_volume_A3": 8.4, "Bader_charge_e": -2.3}, "over_the_lowest_form_eV": {"r²SCAN": 0.03}}, {"form": "D", "N": {"height_A": 2.01, "neighbours_A": {"Si": [1.79, 1.79, 2.07], "Mo": [1.97, 2.21]}, "next_atom_beyond_those_A": 2.62, "Voronoi_volume_A3": 8.6, "Bader_charge_e": -2.22}, "over_the_lowest_form_eV": {"r²SCAN": 1.13}}, {"form": "E", "N": {"height_A": 1.25, "neighbours_A": {"Si": [1.72, 1.74]}, "next_atom_beyond_those_A": 1.98, "Voronoi_volume_A3": 9.5, "Bader_charge_e": -2.1}, "over_the_lowest_form_eV": {"r²SCAN": 1.36}}, {"form": "F", "N": {"height_A": 1.12, "neighbours_A": {"Si": [1.68, 1.8, 1.85], "Mo": [2.01]}, "next_atom_beyond_those_A": 2.83, "Voronoi_volume_A3": 8.8, "Bader_charge_e": -2.33}, "over_the_lowest_form_eV": {"r²SCAN": 1.64}}, {"form": "G", "N": {"height_A": 0.88, "neighbours_A": {"Si": [1.8, 1.85, 1.89], "Mo": [2.01, 2.26]}, "next_atom_beyond_those_A": 2.68, "Voronoi_volume_A3": 8.7, "Bader_charge_e": -2.27}, "over_the_lowest_form_eV": {"r²SCAN": 1.65}}], "main_hops": [{"hop": 1, "between_forms": ["A", "A"], "atoms_that_move_A": [["Si", 0.74]], "Si_at_the_top": {"height_A": 0.0, "neighbours_A": {"N": [1.68]}, "next_atom_beyond_those_A": 2.35, "Voronoi_volume_A3": 11.6, "Bader_charge_e": 1.0}, "top_over_its_two_ends_eV": {"r²SCAN": [0.08, 0.08]}, "top_over_the_lowest_form_eV": {"r²SCAN": 0.08}}, {"hop": 2, "between_forms": ["C", "A"], "atoms_that_move_A": [["N", 2.09]], "N_at_the_top": {"height_A": 0.48, "neighbours_A": {"Si": [1.65, 1.78], "Mo": [2.02]}, "next_atom_beyond_those_A": 2.3, "Voronoi_volume_A3": 9.3, "Bader_charge_e": -2.12}, "top_over_its_two_ends_eV": {"r²SCAN": [0.76, 0.8]}, "top_over_the_lowest_form_eV": {"r²SCAN": 0.8}}, {"hop": 3, "between_forms": ["A", "B"], "atoms_that_move_A": [["N", 1.77]], "N_at_the_top": {"height_A": 0.48, "neighbours_A": {"Si": [1.65, 1.78], "Mo": [2.02]}, "next_atom_beyond_those_A": 2.31, "Voronoi_volume_A3": 9.3, "Bader_charge_e": -2.12}, "top_over_its_two_ends_eV": {"r²SCAN": [0.8, 0.77]}, "top_over_the_lowest_form_eV": {"r²SCAN": 0.8}}, {"hop": 4, "between_forms": ["D", "E"], "atoms_that_move_A": [["N", 1.48]], "N_at_the_top": {"height_A": 1.36, "neighbours_A": {"Si": [1.75, 2.0, 2.23], "Mo": [1.95, 2.0]}, "next_atom_beyond_those_A": 2.67, "Voronoi_volume_A3": 8.8, "Bader_charge_e": -2.02}, "top_over_its_two_ends_eV": {"r²SCAN": [0.5, 0.28]}, "top_over_the_lowest_form_eV": {"r²SCAN": 1.64}}, {"hop": 5, "between_forms": ["F", "G"], "atoms_that_move_A": [["N", 0.58]], "N_at_the_top": {"height_A": 1.12, "neighbours_A": {"Si": [1.68, 1.8, 1.85], "Mo": [2.01]}, "next_atom_beyond_those_A": 2.83, "Voronoi_volume_A3": 8.8, "Bader_charge_e": -2.33}, "top": "Its higher end, as no barrier was found between the two.", "top_over_its_two_ends_eV": {"r²SCAN": [0.0, -0.01]}, "top_over_the_lowest_form_eV": {"r²SCAN": 1.64}}, {"hop": 6, "between_forms": ["G", "C"], "atoms_that_move_A": [["N", 2.44]], "N_at_the_top": {"height_A": 0.93, "neighbours_A": {"Si": [1.66, 1.75], "Mo": [1.97]}, "next_atom_beyond_those_A": 2.24, "Voronoi_volume_A3": 9.2, "Bader_charge_e": -2.18}, "top_over_its_two_ends_eV": {"r²SCAN": [0.27, 1.88]}, "top_over_the_lowest_form_eV": {"r²SCAN": 1.92}}, {"hop": 7, "between_forms": ["D", "F"], "atoms_that_move_A": [["N", 2.12]], "N_at_the_top": {"height_A": 1.43, "neighbours_A": {"Si": [1.64, 1.78], "Mo": [1.94]}, "next_atom_beyond_those_A": 2.22, "Voronoi_volume_A3": 9.0, "Bader_charge_e": -2.16}, "top_over_its_two_ends_eV": {"r²SCAN": [1.02, 0.52]}, "top_over_the_lowest_form_eV": {"r²SCAN": 2.16}}], "lowest_route_along_[010]": {"hops_in_a_repeat": 4, "repeat_A": {"[010]": 3.2, "[-301]": 0.0}, "highest_hop": 3, "migration_barrier_eV": {"r²SCAN": 0.8, "PBEsol": 0.82, "RPBE": 0.7}}, "lowest_route_along_[-301]": {"hops_in_a_repeat": 5, "repeat_A": {"[010]": 1.6, "[-301]": 6.19}, "highest_hop": 7, "migration_barrier_eV": {"r²SCAN": 2.16, "PBEsol": 2.08, "RPBE": 1.92}}}], "result": {"in the perfect crystal": {"migration_barrier_eV": {"r²SCAN": 0.96, "PBEsol": 0.94, "RPBE": 0.87}}, "along [010]": {"migration_barrier_eV": {"r²SCAN": 0.8, "PBEsol": 0.82, "RPBE": 0.7}}, "along [-301]": {"migration_barrier_eV": {"r²SCAN": 2.16, "PBEsol": 2.08, "RPBE": 1.92}}, "segregation_energy_eV_negative_if_bound": {"r²SCAN": -1.36, "PBEsol": -1.21, "RPBE": -1.12}, "easiest_top_over_the_lowest_state_in_the_perfect_crystal_eV": {"r²SCAN": -0.56, "PBEsol": -0.39, "RPBE": -0.42}, "easiest_direction_less_the_perfect_crystal_eV": {"r²SCAN": -0.16, "PBEsol": -0.12, "RPBE": -0.17}, "agreement": "The methods agree on the sign. In r²SCAN, PBEsol and RPBE the migration barrier is lower along the boundary. They span 0.05 eV, or 29% of the largest.", "with_the_segregation_energy_counted": {"about": "That difference plus the segregation energy is the change in the activation energy of the flux that this defect carries, while it's dilute and in equilibrium with the perfect crystal. A strongly bound one soon fills its sites, and then gains less. Another defect may carry more.", "easiest_direction_less_the_perfect_crystal_eV": {"r²SCAN": -1.52, "PBEsol": -1.33, "RPBE": -1.29}, "agreement": "The methods agree on the sign. In r²SCAN, PBEsol and RPBE that flux has a lower activation energy along the boundary. They span 0.23 eV, or 15% of the largest."}, "log10_rates": {"about": "The common logarithm of (kT/h) exp(−E/kT), per second, with that migration barrier as E. The prefactor is assumed, and entropies and correlation are left out, so it may be off by a few powers of ten. It's for a defect that is already there.", "at_100_C": {"easiest direction": {"r²SCAN": 2.1, "PBEsol": 1.8, "RPBE": 3.4, "spread": 1.6}, "perfect crystal": {"r²SCAN": -0.1, "PBEsol": 0.2, "RPBE": 1.1, "spread": 1.2}}, "at_400_C": {"easiest direction": {"r²SCAN": 7.2, "PBEsol": 7.0, "RPBE": 7.9, "spread": 0.9}, "perfect crystal": {"r²SCAN": 6.0, "PBEsol": 6.1, "RPBE": 6.6, "spread": 0.6}}}}, "structures": {"of": "N as an interstitial, at the boundary, relaxed in r²SCAN", "cell_A": [[8.0044, 6.1925, 0.0], [-8.0044, 6.1925, 0.0], [0.0, 0.0, 24.2458]], "boundary_at_z_A": 12.12, "symbols": "Si Si Mo Si Si Mo Si Si Mo Si Si Mo Si Si Mo Si Si Mo Si Mo Si Si Mo Si Si Mo Si Mo Si Si Si Si Mo Si Si Mo Si Mo Si Si Mo Si Si Mo Si Mo Si Si Si Si Mo Si Mo Si Si Mo Si Si Mo Si Mo Si Si Si Si Mo Si Si Mo Si Mo Si Si Mo Si Si Mo Si Mo Si Si Si Si Mo Si Mo Si Si Mo Si Si Mo Si Mo Si Si Si Si Mo Si Si Mo Si Mo Si Si Mo Si Si Mo Si Mo Si Si Si Si Mo Si Mo Si Si Mo Si Si Mo Si Mo Si Si Si Si Mo Si Si Mo Si Mo Si Si Mo Si Si Mo Si Mo Si Si Si Si Mo Si Mo Si Si Mo Si Si Mo Si Mo Si Si Si Si Mo Si Si Mo Si Mo Si Si Mo Si Si Mo Si Mo Si Si N", "lowest_form_A": [[-2.4, 6.36, 0.0], [-4.0, 8.53, 0.0], [-2.4, 10.54, 0.0], [0.8, 6.36, 0.0], [-0.8, 8.53, 0.0], [0.8, 10.54, 0.0], [2.4, 0.17, 0.0], [0.8, 2.33, 0.0], [2.4, 4.34, 0.0], [4.0, 6.36, 0.0], [2.4, 8.53, 0.0], [4.0, 10.54, 0.0], [7.2, 6.36, 0.0], [5.6, 8.53, 0.0], [7.2, 10.54, 0.0], [-0.79, 10.11, 2.02], [-2.39, 12.19, 2.01], [-2.38, 8.05, 2.01], [-4.0, 7.62, 4.02], [-0.79, 11.77, 4.03], [-2.39, 9.71, 4.04], [-2.4, 11.34, 6.03], [-3.98, 9.28, 6.03], [-2.39, 7.22, 6.06], [-2.4, 8.85, 8.05], [-4.0, 6.79, 8.07], [-0.8, 10.94, 8.07], [-2.41, 10.51, 10.1], [-2.39, 6.37, 10.09], [-3.99, 8.45, 10.09], [-2.42, 12.2, 12.11], [-0.82, 10.07, 12.12], [-2.4, 8.03, 12.12], [-4.01, 8.48, 14.13], [-2.41, 6.39, 14.15], [-2.43, 10.53, 14.14], [-0.8, 10.96, 16.17], [-4.01, 6.82, 16.17], [-2.41, 8.88, 16.19], [-2.42, 7.24, 18.19], [-0.81, 9.3, 18.2], [-2.4, 11.35, 18.22], [-2.41, 9.72, 20.21], [-0.81, 11.78, 20.22], [-4.01, 7.64, 20.23], [-2.42, 8.06, 22.23], [-2.41, 12.2, 22.24], [-0.81, 10.11, 22.23], [2.41, 10.11, 2.02], [0.81, 12.18, 2.01], [0.82, 8.05, 2.01], [-0.79, 7.62, 4.02], [2.41, 11.77, 4.03], [0.81, 9.71, 4.04], [0.81, 11.34, 6.03], [-0.79, 9.28, 6.05], [0.81, 7.23, 6.06], [0.81, 8.86, 8.05], [-0.79, 6.8, 8.07], [2.41, 10.94, 8.07], [0.8, 10.51, 10.09], [0.8, 6.38, 10.05], [-0.8, 8.46, 10.08], [0.8, 12.19, 12.12], [2.4, 10.08, 12.12], [0.78, 8.07, 12.12], [-0.82, 8.49, 14.15], [0.74, 6.41, 14.24], [0.79, 10.53, 14.16], [2.4, 10.96, 16.17], [-0.82, 6.82, 16.18], [0.79, 8.88, 16.2], [0.79, 7.25, 18.2], [2.4, 9.3, 18.2], [0.8, 11.36, 18.21], [0.79, 9.72, 20.2], [2.39, 11.78, 20.22], [-0.81, 7.64, 20.23], [0.78, 8.06, 22.23], [0.79, 12.19, 22.23], [2.39, 10.11, 22.23], [4.01, 3.91, 2.01], [2.41, 5.99, 2.01], [2.42, 1.86, 2.01], [0.81, 1.43, 4.02], [4.01, 5.58, 4.03], [2.41, 3.52, 4.04], [2.41, 5.14, 6.02], [0.8, 3.08, 6.03], [2.41, 1.03, 6.06], [2.41, 2.65, 8.03], [0.8, 0.6, 8.07], [4.0, 4.73, 8.05], [2.41, 4.26, 9.95], [2.4, 0.18, 10.08], [0.8, 2.26, 10.09], [2.4, 6.38, 12.49], [4.05, 3.86, 12.09], [2.4, 1.78, 12.1], [0.8, 2.28, 14.13], [2.4, 0.19, 14.15], [2.4, 4.37, 14.28], [4.0, 4.76, 16.2], [0.8, 0.62, 16.17], [2.4, 2.68, 16.21], [2.4, 1.05, 18.19], [4.0, 3.11, 18.21], [2.4, 5.16, 18.23], [2.39, 3.53, 20.21], [4.0, 5.59, 20.22], [0.8, 1.44, 20.23], [2.38, 1.87, 22.23], [2.39, 6.0, 22.24], [4.0, 3.92, 22.23], [5.61, 10.11, 2.02], [4.01, 12.18, 2.01], [4.02, 8.05, 2.02], [2.41, 7.62, 4.02], [5.61, 11.77, 4.03], [4.01, 9.71, 4.04], [4.01, 11.34, 6.03], [2.41, 9.29, 6.04], [4.01, 7.23, 6.06], [4.01, 8.86, 8.05], [2.41, 6.81, 8.05], [5.61, 10.94, 8.07], [4.01, 10.51, 10.09], [4.01, 6.38, 10.05], [2.41, 8.47, 10.08], [4.01, 12.19, 12.12], [5.62, 10.07, 12.12], [4.02, 8.07, 12.12], [2.4, 8.53, 14.2], [4.06, 6.41, 14.24], [4.0, 10.53, 14.16], [5.6, 10.96, 16.17], [2.4, 6.83, 16.22], [4.0, 8.88, 16.2], [4.0, 7.25, 18.2], [5.6, 9.3, 18.2], [4.0, 11.36, 18.21], [3.99, 9.72, 20.2], [5.59, 11.78, 20.22], [2.39, 7.64, 20.23], [3.99, 8.06, 22.23], [3.99, 12.19, 22.23], [5.6, 10.11, 22.23], [8.81, 10.11, 2.01], [7.21, 12.19, 2.01], [7.22, 8.05, 2.01], [5.61, 7.62, 4.02], [8.81, 11.77, 4.03], [7.21, 9.71, 4.04], [7.21, 11.34, 6.03], [5.61, 9.28, 6.05], [7.21, 7.23, 6.06], [7.21, 8.85, 8.05], [5.61, 6.79, 8.07], [8.82, 10.92, 8.05], [7.23, 10.51, 10.09], [7.2, 6.37, 10.09], [5.62, 8.46, 10.08], [7.23, 12.2, 12.11], [8.76, 10.05, 12.09], [7.2, 8.03, 12.12], [5.62, 8.49, 14.15], [7.2, 6.39, 14.15], [7.22, 10.53, 14.14], [8.8, 10.95, 16.2], [5.61, 6.82, 16.18], [7.2, 8.88, 16.19], [7.2, 7.24, 18.19], [8.79, 9.3, 18.21], [7.19, 11.35, 18.22], [7.2, 9.72, 20.21], [8.8, 11.78, 20.22], [5.6, 7.64, 20.23], [7.19, 8.06, 22.23], [7.2, 12.19, 22.24], [8.8, 10.12, 22.23], [2.4, 4.74, 12.08]], "top_of_the_easiest_route_A": [[-2.4, 6.36, 0.0], [-4.0, 8.53, 0.0], [-2.4, 10.54, 0.0], [0.8, 6.36, 0.0], [-0.8, 8.53, 0.0], [0.8, 10.54, 0.0], [2.4, 0.17, 0.0], [0.8, 2.33, 0.0], [2.4, 4.34, 0.0], [4.0, 6.36, 0.0], [2.4, 8.53, 0.0], [4.0, 10.54, 0.0], [7.2, 6.36, 0.0], [5.6, 8.53, 0.0], [7.2, 10.54, 0.0], [-0.82, 10.12, 2.01], [-2.42, 12.2, 2.01], [-2.44, 8.06, 2.02], [-4.03, 7.64, 4.02], [-0.82, 11.78, 4.03], [-2.43, 9.73, 4.04], [-2.42, 11.36, 6.02], [-4.03, 9.31, 6.04], [-2.44, 7.26, 6.05], [-2.43, 8.89, 8.05], [-4.03, 6.83, 8.07], [-0.82, 10.97, 8.07], [-2.44, 10.55, 10.09], [-2.43, 6.41, 10.1], [-4.04, 8.5, 10.11], [-2.41, 12.24, 12.14], [-0.81, 10.09, 12.13], [-2.4, 8.06, 12.12], [-3.98, 8.48, 14.15], [-2.38, 6.39, 14.15], [-2.36, 10.51, 14.18], [-0.77, 10.94, 16.18], [-3.97, 6.79, 16.18], [-2.37, 8.85, 16.2], [-2.38, 7.22, 18.19], [-0.77, 9.28, 18.2], [-2.38, 11.33, 18.22], [-2.37, 9.71, 20.21], [-0.78, 11.76, 20.22], [-3.98, 7.62, 20.23], [-2.36, 8.05, 22.23], [-2.38, 12.18, 22.23], [-0.78, 10.1, 22.23], [2.38, 10.12, 2.01], [0.78, 12.2, 2.01], [0.76, 8.06, 2.02], [-0.83, 7.64, 4.02], [2.38, 11.79, 4.03], [0.78, 9.73, 4.04], [0.78, 11.36, 6.03], [-0.83, 9.31, 6.04], [0.78, 7.26, 6.05], [0.77, 8.89, 8.04], [-0.83, 6.83, 8.05], [2.38, 10.98, 8.07], [0.76, 10.55, 10.09], [0.69, 6.41, 10.0], [-0.84, 8.51, 10.09], [0.8, 12.22, 12.13], [2.41, 10.1, 12.13], [0.79, 8.09, 12.12], [-0.79, 8.47, 14.16], [0.8, 6.4, 14.2], [0.84, 10.52, 14.15], [2.43, 10.94, 16.16], [-0.78, 6.8, 16.18], [0.83, 8.85, 16.18], [0.83, 7.22, 18.18], [2.43, 9.28, 18.2], [0.83, 11.33, 18.21], [0.83, 9.71, 20.2], [2.43, 11.76, 20.22], [-0.78, 7.62, 20.23], [0.84, 8.05, 22.23], [0.82, 12.18, 22.23], [2.42, 10.1, 22.23], [3.98, 3.92, 2.01], [2.38, 6.0, 2.01], [2.36, 1.87, 2.01], [0.78, 1.45, 4.01], [3.98, 5.6, 4.02], [2.38, 3.54, 4.04], [2.38, 5.18, 6.02], [0.77, 3.12, 6.03], [2.38, 1.06, 6.06], [2.37, 2.7, 8.04], [0.78, 0.63, 8.07], [3.97, 4.77, 8.05], [2.35, 4.37, 9.99], [2.38, 0.22, 10.1], [0.79, 2.29, 10.09], [2.4, 6.39, 11.62], [4.05, 3.91, 12.13], [2.4, 1.85, 12.14], [0.81, 2.26, 14.18], [2.43, 0.19, 14.15], [2.41, 4.24, 14.35], [4.02, 4.74, 16.21], [0.82, 0.59, 16.18], [2.43, 2.63, 16.24], [2.42, 1.03, 18.19], [4.04, 3.08, 18.22], [2.42, 5.14, 18.22], [2.42, 3.51, 20.21], [4.03, 5.57, 20.22], [0.82, 1.43, 20.23], [2.44, 1.86, 22.24], [2.42, 5.99, 22.23], [4.02, 3.91, 22.23], [5.58, 10.12, 2.01], [3.98, 12.2, 2.01], [3.96, 8.06, 2.02], [2.38, 7.64, 4.02], [5.58, 11.79, 4.03], [3.98, 9.73, 4.04], [3.98, 11.36, 6.03], [2.38, 9.31, 6.04], [3.98, 7.26, 6.05], [3.98, 8.9, 8.04], [2.38, 6.84, 8.04], [5.58, 10.97, 8.07], [3.97, 10.56, 10.08], [4.07, 6.42, 9.99], [2.38, 8.56, 10.04], [4.01, 12.22, 12.13], [5.62, 10.09, 12.12], [4.05, 8.14, 12.1], [2.44, 8.45, 14.14], [4.04, 6.36, 14.14], [4.04, 10.53, 14.16], [5.63, 10.94, 16.17], [2.44, 6.81, 16.18], [4.03, 8.85, 16.18], [4.03, 7.22, 18.18], [5.63, 9.28, 18.2], [4.03, 11.33, 18.21], [4.03, 9.71, 20.2], [5.63, 11.76, 20.22], [2.43, 7.62, 20.22], [4.04, 8.05, 22.23], [4.02, 12.18, 22.23], [5.62, 10.1, 22.23], [8.78, 10.12, 2.01], [7.18, 12.2, 2.01], [7.16, 8.06, 2.01], [5.58, 7.64, 4.02], [8.78, 11.79, 4.02], [7.18, 9.73, 4.04], [7.18, 11.36, 6.02], [5.58, 9.31, 6.04], [7.19, 7.26, 6.05], [7.18, 8.89, 8.05], [5.59, 6.83, 8.05], [8.78, 10.96, 8.05], [7.17, 10.55, 10.08], [7.19, 6.41, 10.09], [5.6, 8.51, 10.09], [7.23, 12.22, 12.12], [8.81, 10.03, 12.12], [7.21, 8.04, 12.12], [5.64, 8.48, 14.15], [7.23, 6.38, 14.16], [7.25, 10.52, 14.13], [8.83, 10.91, 16.2], [5.63, 6.8, 16.18], [7.22, 8.85, 16.2], [7.23, 7.22, 18.18], [8.81, 9.28, 18.23], [7.23, 11.33, 18.22], [7.23, 9.7, 20.21], [8.83, 11.77, 20.22], [5.63, 7.62, 20.23], [7.24, 8.05, 22.24], [7.22, 12.18, 22.23], [8.83, 10.1, 22.23], [2.85, 5.14, 12.6]]}, "run_times": ["search for forms and paths on the learned potential PET-MAD, 2 runs (181 atoms): 92 to 8,235 s each on 16 vCPUs (AMD EPYC, AMD EPYC 9755).", "r²SCAN relaxations of forms, paths and saddles in the DFT code, 30 runs (181 atoms): 14 to 263 s each on one H100.", "force constants on the learned potential PET-MAD, from which DFT's optimiser starts, 22 runs (181 atoms): 42 to 159 s each on 8 vCPUs (AMD EPYC, Intel Xeon).", "search for forms and paths on the learned potential PET-MAD, 27 runs (82 to 181 atoms): 4 to 3,301 s each on 8 vCPUs (AMD EPYC, Intel Xeon).", "r²SCAN relaxations of forms, paths and saddles in the DFT code, 18 runs (82 to 181 atoms): 27 to 4,751 s each on 8 vCPUs (AMD EPYC, AMD EPYC 9755, Intel Xeon).", "r²SCAN single point, with a search for lower electronic states, in the DFT code, 16 runs (181 to 433 atoms): 34 to 118 s each on one H100.", "PBEsol stresses of the perfect crystal, for its lattice, in the DFT code (3 atoms): 20 s on 16 vCPUs (AMD EPYC).", "PBEsol single point, with a search for lower electronic states, in the DFT code, 7 runs (181 to 433 atoms): 22 to 38 s each on one H100.", "RPBE stresses of the perfect crystal, for its lattice, in the DFT code (3 atoms): 19 s on 16 vCPUs (AMD EPYC).", "RPBE single point, with a search for lower electronic states, in the DFT code, 7 runs (181 to 433 atoms): 22 to 40 s each on one H100.", "r²SCAN single point, with a search for lower electronic states, in the DFT code (180 atoms): 830 s on 16 vCPUs (Intel Xeon 6975P-C).", "PBEsol single point, with a search for lower electronic states, in the DFT code (180 atoms): 287 s on 16 vCPUs (AMD EPYC).", "RPBE single point, with a search for lower electronic states, in the DFT code (180 atoms): 299 s on 16 vCPUs (AMD EPYC).", "r²SCAN single point, with a search for lower electronic states, in the DFT code, 6 runs (81 to 82 atoms): 309 to 821 s each on 8 vCPUs (AMD EPYC, Intel Xeon).", "PBEsol single point, with a search for lower electronic states, in the DFT code, 4 runs (81 to 82 atoms): 153 to 336 s each on 8 vCPUs (AMD EPYC, Intel Xeon).", "RPBE single point, with a search for lower electronic states, in the DFT code, 4 runs (81 to 82 atoms): 123 to 181 s each on 8 vCPUs (AMD EPYC).", "r²SCAN relaxation (82 atoms): 100 s on 8 vCPUs (AMD EPYC).", "rev-vdW-DF2 stresses of the perfect crystal, for its lattice, in the DFT code (3 atoms): 36 s on 16 vCPUs (Intel Xeon).", "rev-vdW-DF2 single point, with a search for lower electronic states, in the DFT code, 2 runs (81 to 82 atoms): 142 to 218 s each on 8 vCPUs (AMD EPYC, Intel Xeon).", "r²SCAN relaxation (433 atoms): 20 s on one H100.", "rev-vdW-DF2 single point, with a search for lower electronic states, in the DFT code, 2 runs (432 to 433 atoms): 28 to 55 s each on one H100."]}